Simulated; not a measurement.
{"material": "R-3m NaYS₂(0001) on R-3 CrGeTe₃(0001)", "family": "junctions of semiconductors and insulators", "design": {"substrate": "CrGeTe3", "film": "NaYS2", "fit": 1}, "method": "One abrupt interface between two stoichiometric slabs in vacuum, at 0 K, with the film strained to the substrate. Indices are on the axes of each space group's standard setting. Each crystal was relaxed beforehand in r²SCAN+rVV10 in VASP. The learned potential PET-MAD ranked its faces and endings, and with D3 chose the arrangement, and but for magnetic metals and some other magnets set the film's thinning and inner displacements and each slab's far face, which DFT holds as they are. r²SCAN+rVV10 in our DFT code (PAW, 480 eV, dipole correction) relaxed up to 6 Å on each side of the interface, and the same atoms of each slab alone, for up to three pairs of endings. The values are those of the pair with the highest work of separation less the cost of its two cuts, which is the potential's less what the bare slabs gain in DFT. Band edges are those of the unstrained bulk crystals in HSE06, plus any spin–orbit shift, lined up by the atoms' potentials in each slab's middle, and followed to the interface along any field there. The spin–orbit shifts of CrGeTe₃ are HSE06's own, on that build. They're how far the whole zone's edges move, against the mean potential, when the coupling is turned on. The spin–orbit shifts of NaYS₂ are from r²SCAN in VASP.", "check_against_measurements": {"summary": "The valence offsets were compared with published measurements on 103 pairs, whatever face was measured, and the conduction offsets on 40, many of them derived from measured gaps. They were 0.91 and 0.93 eV off (root mean square). Half of the valence offsets were within 0.38 eV, but 19 missed by over 1 eV, and the worst by 3.9 eV. Sorted afterwards, those with a face that is said to be made neutral by a partly filled plane, or with a warning of a field, did no better than predicting no change, and those with a gap of over 6 eV were about 1.2 eV off. The work and the dipole are unchecked. About a fifth of the library was added after this comparison: most of its magnets, ordered alloys and semimetals, every crystal of over 24 atoms, and those with Pr, Nd or a noble gas.", "properties": {"valence offset": {"bar": "missed, with a mean error in a change of 0.92 eV, against a bar of 0.35 and 1.76 for predicting no change", "least_change_taken_as_resolved": "0.95 eV"}, "conduction offset": {"bar": "missed, with a mean error in a change of 0.70 eV, against a bar of 0.35 and 1.42 for predicting no change", "least_change_taken_as_resolved": "0.95 eV"}}}, "known_limit": "Our DFT code often warns that a k-mesh, which is shifted off Γ, lacks the crystal's symmetry. For 107 bulk crystals with that warning, the HSE06 gaps were within 0.1 eV of VASP's. Its effect on the slabs is untested.", "warnings": ["HSE06 can miss a magnet's gap by over 1 eV. It makes those of iron(III)'s and chromium(III)'s oxides too wide, and those of manganese(II)'s compounds too narrow.", "Nothing tests how far the two crystals would react in time, or whether this interface could be grown. Other faces, endings or oxygen contents can give very different values."], "caution": "Some of these results are doubtful; see the notes after them.", "substrate": {"formula": "CrGeTe3", "space_group": "R-3", "lattice_lengths_A": [6.875, 6.875, 20.793], "face": "(0001)", "cells_in_the_ending": 1, "outer_planes_before_relaxing": "Te₃, Ge at 0.5 Å, Cr₂ at 1.7 Å, Ge at 2.9 Å", "on_the_relaxed_bare_face": "each element's outermost atom lies at a depth of 0.0 Å for Te, 0.5 Å for Ge and 1.7 Å for Cr", "hse06_gap_eV": 0.55, "r2scan_rvv10_gap_without_spin_orbit_coupling_eV": 0.65, "spin_orbit_coupling_included": true, "bare_ionisation_energy_eV": 5.11, "bare_electron_affinity_eV": 4.56}, "film": {"formula": "NaYS2", "space_group": "R-3m", "lattice_lengths_A": [3.959, 3.959, 19.667], "face": "(0001)", "cells_in_the_ending": 2, "outer_planes_before_relaxing": "Na, S₂ at 1.8 Å", "on_the_relaxed_bare_face": "each element's outermost atom lies at a depth of 0.0 Å for Na, 1.3 Å for S and 2.8 Å for Y", "note": "The lattice lengths are the unstrained crystal's, and the bare levels the strained film's.", "hse06_gap_eV": 3.18, "r2scan_rvv10_gap_without_spin_orbit_coupling_eV": 2.63, "spin_orbit_coupling_included": true, "bare_ionisation_energy_eV": 3.86, "bare_electron_affinity_eV": 0.68}, "fit": "6 cells of NaYS₂(0001) on 2 of CrGeTe₃(0001), with [1-100] along [2-1-10], in 81.9 Å² and 152 atoms; the film is strained by +0.3% and +0.3% in the plane and −0.1% along its normal", "values": {"valence_offset_eV": 0.1, "conduction_offset_eV": 2.73, "work_of_separation_J_per_m2": 0.3, "shortest_distance_across_A": 3.26, "interface_dipole_eV": -1.15, "alignment": "between types I and II, as the two valence edges are nearly level"}, "standard_errors": {}, "definitions": {"valence_offset_eV": "The film's valence edge less the substrate's.", "conduction_offset_eV": "The film's conduction edge less the substrate's.", "work_of_separation_J_per_m2": "The energy to part the interface into two relaxed slabs, with the film still strained.", "shortest_distance_across_A": "The shortest distance between an atom of the substrate and one of the film.", "interface_dipole_eV": "How far joining raises the film's levels against the substrate's, from where a common vacuum level puts them."}, "search": ["the learned potential PET-MAD, with D3's dispersion, relaxed 32 placings, and has a work of separation of 0.43 J/m² for this one", "CrGeTe₃ ends, before relaxing and in one cell of its face, in Te₃, Ge at 0.5 Å, Cr₂ at 1.7 Å, Ge at 2.9 Å", "NaYS₂(0001) is made neutral by a partly filled outer plane, and ends, before relaxing and in 2 cells of its face, in Na, S₂ at 1.8 Å", "the potential has no spin, and was given Al in place of Cr", "in the search, magnetic CrGeTe₃ kept its bulk's structure throughout"], "other_endings": [], "bonding": "shortest distance across 3.26 Å (Na–Te, the film's atom first); contacts within 1.17 times their covalent radii and 0.7 Å of both atoms' shortest: Na–Te 11.0 per nm² at 3.26–3.53 Å", "magnetism": ["bulk CrGeTe₃ is ferromagnetic, with 3.3 µB on Cr and 3.0 µB for each formula unit, which came lowest from 8 collinear starts in VASP's r²SCAN before it was relaxed, though another nearly ties with it; longer and non-collinear orders weren't tried, and the real crystal's may differ", "in our DFT code's spheres, which differ from VASP's, its magnetic atoms nearest the interface have 3.2 µB on Cr, against 3.2 µB on Cr at the bare face; inside the slab they have 3.2 µB on Cr", "CrGeTe₃'s spin–orbit shifts are for one arbitrary direction of its spins", "with spins started as in the bulk, the joined cell has 48.1 µB, and its parts 48.0"], "moments_of_the_structures_atoms_bohr_magnetons": [-0.09, -0.09, -0.09, 0.03, 3.2, 3.19, 0.03, -0.09, -0.09, -0.09, -0.09, -0.09, -0.09, 0.03, 3.2, 3.2, 0.03, -0.09, -0.09, -0.09, -0.09, -0.09, -0.09, 0.03, 3.2, 3.2, 0.03, -0.09, -0.09, -0.09, -0.09, -0.1, -0.09, 0.03, 3.21, 3.22, 0.03, -0.09, -0.09, -0.09, -0.09, -0.09, -0.09, 0.03, 3.2, 3.19, 0.03, -0.09, -0.09, -0.09, -0.09, -0.09, -0.09, 0.03, 3.2, 3.2, 0.03, -0.09, -0.09, -0.09, -0.09, -0.09, -0.09, 0.03, 3.2, 3.2, 0.03, -0.09, -0.09, -0.09, -0.09, -0.09, -0.1, 0.03, 3.22, 3.21, 0.03, -0.09, -0.09, -0.09, -0.0, -0.0, -0.0, 0.0, 0.0, -0.0, -0.0, -0.0, -0.0, -0.0, -0.0, -0.0, -0.0, -0.0, -0.0, -0.0, -0.0, -0.0, -0.0, 0.0, -0.0, -0.01, -0.01, 0.0, -0.0, -0.0, -0.0, 0.0, 0.0, -0.0, -0.0, -0.0, -0.0, -0.0, -0.0, -0.0, -0.0, -0.0, -0.0, -0.0, -0.0, -0.0, -0.0, 0.0, -0.0, -0.01, -0.01, 0.0, -0.0, -0.0, -0.0, 0.0, 0.0, -0.0, -0.0, -0.0, -0.0, -0.0, -0.0, -0.0, 0.0, -0.0, -0.0, -0.0, -0.0, -0.0, -0.0, 0.0, -0.0, -0.01, -0.01, 0.0], "structure": {"cell_A": [[6.875, 0.0, 0.0], [0.0, 11.908, 0.0], [0.0, 0.0, 60.48]], "symbols": "Te Te Te Ge Cr Cr Ge Te Te Te Te Te Te Ge Cr Cr Ge Te Te Te Te Te Te Ge Cr Cr Ge Te Te Te Te Te Te Ge Cr Cr Ge Te Te Te Te Te Te Ge Cr Cr Ge Te Te Te Te Te Te Ge Cr Cr Ge Te Te Te Te Te Te Ge Cr Cr Ge Te Te Te Te Te Te Ge Cr Cr Ge Te Te Te Na S S Y Y S S Na Na S S Y Y S S Na Na S S Y Y S S Na Na S S Y Y S S Na Na S S Y Y S S Na Na S S Y Y S S Na Na S S Y Y S S Na Na S S Y Y S S Na Na S S Y Y S S Na", "substrate_atoms": 80, "positions_from_the_learned_potential_A": [[2.15, 0.2, 7.41], [5.62, 1.76, 7.41], [2.54, 3.99, 7.41], [6.88, 3.97, 7.94], [3.44, 1.98, 9.11], [6.88, 0.0, 9.16], [6.88, 3.97, 10.33], [1.29, 1.78, 10.86], [4.69, 0.22, 10.86], [4.34, 3.95, 10.86], [2.15, 4.17, 14.34], [5.62, 5.73, 14.34], [5.97, 2.0, 14.34], [3.44, 1.98, 14.87], [3.44, 5.95, 16.04], [6.88, 3.97, 16.09], [3.44, 1.98, 17.26], [1.29, 5.75, 17.79], [4.69, 4.19, 17.79], [0.9, 1.96, 17.79], [5.59, 2.19, 21.27], [2.19, 3.75, 21.27], [2.54, 0.02, 21.27], [3.44, 5.95, 21.8], [0.0, 3.97, 22.97], [3.44, 1.98, 23.02], [3.44, 5.95, 24.19], [4.72, 3.77, 24.72], [1.25, 2.21, 24.72], [0.9, 5.93, 24.72], [2.15, 0.2, 28.2], [5.62, 1.76, 28.2], [2.54, 3.99, 28.2], [6.88, 3.97, 28.74], [3.44, 1.98, 29.9], [6.88, 0.0, 29.95], [6.88, 3.97, 31.12], [1.29, 1.78, 31.65], [4.69, 0.22, 31.65], [4.34, 3.95, 31.65], [5.59, 6.16, 7.41], [2.19, 7.72, 7.41], [5.97, 9.94, 7.41], [3.44, 9.92, 7.94], [0.0, 7.94, 9.11], [3.44, 5.95, 9.16], [3.44, 9.92, 10.33], [4.72, 7.74, 10.86], [1.25, 6.18, 10.86], [0.9, 9.9, 10.86], [5.59, 10.12, 14.34], [2.19, 11.69, 14.34], [2.54, 7.96, 14.34], [6.88, 7.94, 14.87], [0.0, 11.91, 16.04], [3.44, 9.92, 16.09], [6.88, 7.94, 17.26], [4.72, 11.71, 17.79], [1.25, 10.15, 17.79], [4.34, 7.92, 17.79], [2.15, 8.14, 21.27], [5.62, 9.7, 21.27], [5.97, 5.97, 21.27], [6.88, 11.91, 21.8], [3.44, 9.92, 22.97], [6.88, 7.94, 23.02], [6.88, 11.91, 24.19], [1.29, 9.72, 24.72], [4.69, 8.16, 24.72], [4.34, 11.89, 24.72], [5.59, 6.16, 28.2], [2.19, 7.72, 28.2], [5.97, 9.94, 28.2], [3.44, 9.92, 28.74], [0.0, 7.94, 29.9], [3.44, 5.95, 29.95], [3.44, 9.92, 31.12], [4.72, 7.74, 31.65], [1.25, 6.18, 31.65], [0.9, 9.9, 31.65], [2.36, 7.94, 53.07], [4.61, 7.94, 51.66], [1.21, 5.95, 51.73], [0.02, 7.94, 50.22], [3.5, 5.95, 50.15], [2.31, 7.94, 48.68], [5.79, 5.95, 48.68], [1.19, 5.95, 46.9], [4.62, 7.94, 46.9], [3.48, 5.95, 45.14], [0.04, 7.94, 45.14], [5.77, 5.95, 43.63], [2.33, 7.94, 43.63], [1.19, 5.95, 42.12], [4.62, 7.94, 42.12], [0.04, 7.94, 40.36], [3.48, 5.95, 40.36], [2.36, 7.94, 38.63], [5.75, 5.95, 38.63], [4.65, 7.94, 37.07], [1.17, 5.95, 37.13], [0.06, 7.94, 35.64], [3.46, 5.95, 35.61], [2.31, 7.93, 34.14], [2.36, 11.91, 53.07], [4.61, 0.0, 51.66], [1.21, 9.92, 51.73], [0.02, 11.9, 50.22], [3.5, 9.92, 50.15], [2.31, 0.0, 48.68], [5.79, 9.92, 48.68], [1.19, 9.92, 46.9], [4.62, 0.0, 46.9], [3.48, 9.92, 45.14], [0.04, 0.0, 45.14], [5.77, 9.92, 43.63], [2.33, 0.0, 43.63], [1.19, 9.92, 42.12], [4.62, 0.0, 42.12], [0.04, 0.0, 40.36], [3.48, 9.92, 40.36], [2.36, 11.91, 38.63], [5.75, 9.92, 38.63], [4.65, 11.9, 37.07], [1.17, 9.92, 37.13], [0.06, 0.0, 35.64], [3.46, 9.92, 35.59], [2.31, 0.0, 34.14], [2.36, 3.97, 53.07], [4.61, 3.97, 51.66], [1.21, 1.98, 51.73], [0.02, 3.97, 50.22], [3.5, 1.98, 50.15], [2.31, 3.97, 48.68], [5.79, 1.98, 48.68], [1.19, 1.99, 46.9], [4.62, 3.97, 46.9], [3.48, 1.99, 45.14], [0.04, 3.97, 45.14], [5.77, 1.99, 43.63], [2.33, 3.97, 43.63], [1.19, 1.99, 42.12], [4.62, 3.97, 42.12], [0.04, 3.97, 40.36], [3.48, 1.99, 40.36], [2.36, 3.97, 38.63], [5.75, 1.98, 38.63], [4.65, 3.97, 37.07], [1.17, 1.98, 37.13], [0.06, 3.97, 35.63], [3.46, 1.98, 35.61], [2.31, 3.97, 34.14]], "relaxed_positions_A": [[2.15, 0.2, 7.41], [5.62, 1.76, 7.41], [2.54, 3.99, 7.41], [6.88, 3.97, 7.94], [3.44, 1.98, 9.11], [6.88, 0.0, 9.16], [6.88, 3.97, 10.33], [1.29, 1.78, 10.86], [4.69, 0.22, 10.86], [4.34, 3.95, 10.86], [2.15, 4.17, 14.34], [5.62, 5.73, 14.34], [5.97, 2.0, 14.34], [3.44, 1.98, 14.87], [3.44, 5.95, 16.04], [6.88, 3.97, 16.09], [3.44, 1.98, 17.26], [1.29, 5.75, 17.79], [4.69, 4.19, 17.79], [0.9, 1.96, 17.79], [5.59, 2.19, 21.27], [2.19, 3.75, 21.27], [2.54, 0.02, 21.27], [3.44, 5.95, 21.8], [0.0, 3.97, 22.97], [3.44, 1.98, 23.02], [3.44, 5.95, 24.19], [4.72, 3.77, 24.72], [1.25, 2.21, 24.72], [0.9, 5.93, 24.72], [2.16, 0.2, 28.2], [5.62, 1.76, 28.2], [2.53, 3.98, 28.2], [6.88, 3.97, 28.74], [3.45, 1.98, 29.91], [6.87, -0.01, 29.94], [6.86, 3.97, 31.14], [1.28, 1.78, 31.64], [4.7, 0.22, 31.69], [4.34, 3.96, 31.64], [5.59, 6.16, 7.41], [2.19, 7.72, 7.41], [5.97, 9.94, 7.41], [3.44, 9.92, 7.94], [0.0, 7.94, 9.11], [3.44, 5.95, 9.16], [3.44, 9.92, 10.33], [4.72, 7.74, 10.86], [1.25, 6.18, 10.86], [0.9, 9.9, 10.86], [5.59, 10.12, 14.34], [2.19, 11.69, 14.34], [2.54, 7.96, 14.34], [6.88, 7.94, 14.87], [0.0, 11.91, 16.04], [3.44, 9.92, 16.09], [6.88, 7.94, 17.26], [4.72, 11.71, 17.79], [1.25, 10.15, 17.79], [4.34, 7.92, 17.79], [2.15, 8.14, 21.27], [5.62, 9.7, 21.27], [5.97, 5.97, 21.27], [6.88, 11.91, 21.8], [3.44, 9.92, 22.97], [6.88, 7.94, 23.02], [6.88, 11.91, 24.19], [1.29, 9.72, 24.72], [4.69, 8.16, 24.72], [4.34, 11.89, 24.72], [5.6, 6.16, 28.2], [2.18, 7.72, 28.2], [5.97, 9.94, 28.21], [3.43, 9.92, 28.73], [-0.01, 7.95, 29.92], [3.45, 5.96, 29.93], [3.46, 9.92, 31.11], [4.71, 7.73, 31.69], [1.26, 6.17, 31.64], [0.92, 9.91, 31.68], [2.37, 7.94, 53.09], [4.61, 7.94, 51.68], [1.21, 5.95, 51.74], [0.02, 7.93, 50.23], [3.5, 5.95, 50.16], [2.31, 7.94, 48.69], [5.8, 5.95, 48.69], [1.19, 5.95, 46.92], [4.63, 7.94, 46.92], [3.48, 5.95, 45.16], [0.04, 7.94, 45.16], [5.77, 5.95, 43.64], [2.33, 7.94, 43.64], [1.19, 5.95, 42.13], [4.63, 7.94, 42.13], [0.04, 7.94, 40.37], [3.48, 5.95, 40.37], [2.35, 7.94, 38.61], [5.75, 5.95, 38.61], [4.65, 7.94, 37.07], [1.17, 5.95, 37.12], [0.05, 7.94, 35.62], [3.47, 5.95, 35.59], [2.3, 7.93, 34.19], [2.37, 11.91, 53.09], [4.61, -0.0, 51.68], [1.21, 9.92, 51.74], [0.02, 11.9, 50.23], [3.5, 9.92, 50.16], [2.31, -0.0, 48.69], [5.8, 9.92, 48.69], [1.19, 9.92, 46.92], [4.63, -0.0, 46.92], [3.48, 9.92, 45.16], [0.04, -0.0, 45.16], [5.77, 9.92, 43.64], [2.33, -0.0, 43.64], [1.19, 9.92, 42.13], [4.63, -0.0, 42.13], [0.04, -0.0, 40.37], [3.48, 9.92, 40.37], [2.35, 11.91, 38.61], [5.75, 9.92, 38.61], [4.65, 11.91, 37.07], [1.16, 9.92, 37.12], [0.05, -0.0, 35.62], [3.47, 9.92, 35.56], [2.3, 0.0, 34.19], [2.37, 3.97, 53.09], [4.61, 3.97, 51.68], [1.21, 1.98, 51.74], [0.02, 3.96, 50.23], [3.5, 1.98, 50.16], [2.31, 3.97, 48.69], [5.8, 1.98, 48.69], [1.19, 1.98, 46.92], [4.63, 3.97, 46.92], [3.48, 1.98, 45.16], [0.04, 3.97, 45.16], [5.77, 1.98, 43.64], [2.33, 3.97, 43.64], [1.19, 1.98, 42.13], [4.63, 3.97, 42.13], [0.04, 3.97, 40.37], [3.48, 1.98, 40.37], [2.35, 3.97, 38.62], [5.75, 1.98, 38.62], [4.65, 3.97, 37.07], [1.17, 1.98, 37.12], [0.05, 3.97, 35.6], [3.47, 1.98, 35.59], [2.31, 3.97, 34.19]], "largest_force_eV_per_A": 0.025}, "notes_on_the_results": {"warnings": ["NaYS₂'s bare levels, and so the dipole, are those of its partly filled plane, and may be far from a real surface's. So may the line-up, where the crystals hardly bond.", "The comparison with measurements had no search of the whole zone, and took every spin–orbit shift from r²SCAN, so it doesn't test how the edges of CrGeTe₃ are found here."]}, "run_times": ["structure search with the learned potential PET-MAD and D3 (152 atoms): 162 s on 16 vCPUs (AMD EPYC).", "r²SCAN+rVV10 potentials and edges of a bulk crystal in our DFT code, 2 runs (4 to 10 atoms): 6 to 16 s each on 16 vCPUs (AMD EPYC).", "HSE06 band edges of a bulk crystal in our DFT code, 2 runs (4 to 10 atoms): 6 to 57 s each on 16 vCPUs (AMD EPYC, Intel Xeon).", "r²SCAN+rVV10 relaxation of a slab in our DFT code, 3 runs (72 to 152 atoms): 51 to 1,630 s each on 16 vCPUs (AMD EPYC, Intel Xeon).", "r²SCAN+rVV10 single point of a slab in our DFT code (152 atoms): 867 s on 60 vCPUs (Intel Xeon).", "r²SCAN+rVV10 single point of a slab in our DFT code, 2 runs (72 to 80 atoms): 34 to 63 s each on 16 vCPUs (AMD EPYC, Intel Xeon).", "HSE06 band edges of CrGeTe₃, at listed points and over the zone, in our DFT code (10 atoms): 70 s on 16 vCPUs (AMD EPYC).", "HSE06 band edges of CrGeTe₃ over the zone, without and with spin–orbit coupling, each started from r²SCAN, in our DFT code (10 atoms): 4,321 s on 16 vCPUs (Intel Xeon).", "HSE06 band edges of NaYS₂, at listed points and over the zone, in our DFT code (4 atoms): 10 s on 16 vCPUs (AMD EPYC)."]}